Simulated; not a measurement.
{"property": "ideal tensile strength", "host": "TiAl", "host_structure": "L1₀", "load": "tension along [1 0 0]", "series": ["Ideal strengths of L1₀ TiAl", "The ideal strength of L1₀ crystals in tension along [1 0 0]"], "definition": "The crystal is stretched along [1 0 0], which is z, with its atoms and the other five stresses relaxed. The x axis is along [0 1 0]. The ideal strength is the first peak of the true stress against the engineering strain, along a path that keeps the cell's periodicity and the symmetry that the load leaves. It is an upper bound for a crystal with no defects, and real ones usually fail far below it.", "method": "r²SCAN, PBEsol and RPBE each relaxed the crystal and followed its own path, in VASP 6.6.1 (a patched build), in a cell of 2 atoms with 4,500 k-points and Methfessel–Paxton smearing of 0.2 eV. All values are from plane waves to 600 eV and the PAW datasets Ti_sv_GW and Al. Stresses were corrected for the basis's Pulay stress. An optimiser of ours relaxed whatever the load's symmetry leaves free, until what was left should change the stress by about 1% or 0.02 GPa, though a point, even the peak, can be some 6% high where the crystal is about to give way. The highest point was then nudged, within that symmetry, and relaxed again more tightly. A fall of under 2% or 0.12 GPa isn't counted as a peak. The peak is the highest calculated point, so its strain can be off by half a step, and its stress can be about 2% low. The runs had no spin. r²SCAN's path was tested near its highest stress, and further back if it was unstable there. The test took the phonons by finite displacements (Phonopy), at the 16 wavevectors of a supercell of 32 atoms with 108 k-points, and long waves in every direction from the elastic constants under that stress. It misses instabilities at other wavevectors, and any that has healed by that strain. Wavevectors are in the conventional cell's reciprocal vectors. There is no spin–orbit coupling, zero-point motion or temperature.", "known_errors": "On the cases calculated so far, the main method missed its check against published measurements, most of them taken from abstracts or at second hand: the limit in tension should be at least the strength of the best whiskers, nanowires and sheets, and was 2.4 times that at the median of 31 axes. But it was over 10% below in 5, mostly fcc metals along [1 1 0], whose measurements are themselves doubtful. Over all, the order was right in 84% of the pairs whose measurements differ by over 30%. In a sample of cases, a finer k-mesh with less smearing moved most peaks by under 1%, but several metals' by up to 7%. Where a curve pauses, the mesh can also decide whether that pause counts as the first peak, and so change the value severalfold. Single points in a second code, our DFT code, on the same structures gave most peak stresses within 2%, and all over 1 GPa within 6%. A metal's first slope is less certain than its peak. ", "doubts": ["Some of these results are doubtful; see the notes after them."], "peak_stress_GPa": {"r2SCAN": 17.6, "PBEsol": 18.0, "RPBE": 16.2}, "agreement": "The methods span 1.8 GPa, or 10% of their mean size.", "strain_at_the_peak_percent": {"r2SCAN": 17.5, "PBEsol": 17.5, "RPBE": 17.5}, "how_the_path_ends": {"r2SCAN": "The stress falls steeply or the crystal gives way between the peak and a strain of 17.8%.", "PBEsol and RPBE": "The stress passes through a smooth peak."}, "earlier_instability": "In r²SCAN the path becomes unstable at about 14.4% strain and 16.6 GPa, which is 94% of its highest stress, by a soft phonon at q = (0.5, 0.5, 0.5). Beyond that the crystal would leave this path. It may fail there, or turn into a less symmetric form that carries more, which wasn't followed.", "peak_stress_over_modulus_under_this_load_r2SCAN": 0.133, "unstrained_crystal": {"space_group": "P4/mmm (123)", "conventional_cell_to_which_the_indices_refer": {"r2SCAN": {"a_ang": 3.975, "c_ang": 4.062}, "PBEsol": {"a_ang": 3.955, "c_ang": 4.04}, "RPBE": {"a_ang": 4.024, "c_ang": 4.104}}, "modulus_under_this_load_from_the_elastic_constants_r2SCAN_GPa": 132, "the_same_from_a_parabola_through_the_path's_first_three_points_r2SCAN_GPa": 135, "structure_r2SCAN": {"cell_ang": [[-1.988, 0.0, 1.988], [1.988, 0.0, 1.988], [0.0, 4.062, 0.0]], "atoms_ang": ["Ti 0.000 0.000 0.000", "Al 0.000 2.031 1.988"]}}, "path_r2SCAN": {"columns": ["strain_percent", "stress_GPa", "energy_meV_per_atom", "volume_change_percent", "strain_along_x_percent", "strain_along_y_percent", "the_Ti–Ti_bond_that_stretches_most_ang"], "rows": ["0.0 | 0.0 | 0.0 | 0.0 | 0.0 | 0.0 | 2.811", "1.0 | 1.36 | 0.7 | 0.4 | -0.3 | -0.3 | 2.821", "2.5 | 3.45 | 4.3 | 1.0 | -0.8 | -0.7 | 2.836", "5.0 | 6.91 | 17.0 | 2.0 | -1.5 | -1.3 | 2.861", "7.5 | 10.2 | 37.7 | 3.1 | -2.3 | -1.8 | 2.887", "10.0 | 13.0 | 65.5 | 4.1 | -2.0 | -3.4 | 2.929", "12.5 | 15.4 | 99.2 | 5.2 | -1.4 | -5.2 | 2.973", "15.0 | 17.0 | 137.0 | 6.0 | 0.0 | -7.8 | 3.029", "17.5 | 17.6 | 176.5 | 6.5 | 2.1 | -11.2 | 3.094"]}, "tests_of_stability_r2SCAN": {"columns": ["strain_percent", "lowest_phonon", "stiffness_of_the_softest_long_wave_GPa"], "rows": ["10.0 | 3.11 THz at q = (0, 0.5, 0.5) | 13.7", "12.5 | 2.55 THz at q = (0.5, 0.5, 0.5) | 12.7", "15.0 | 1.36i THz at q = (0.5, 0.5, 0.5) | 10.8"]}, "path_PBEsol_strain_percent_and_stress_GPa": "0.0 0.0; 1.0 1.15; 2.5 3.03; 5.0 6.18; 7.5 9.3; 10.0 12.2; 12.5 14.8; 15.0 17.1; 16.2 17.7; 17.5 18.0; 18.1 17.8", "path_RPBE_strain_percent_and_stress_GPa": "0.0 0.0; 1.0 1.17; 2.5 2.99; 5.0 5.99; 7.5 8.86; 10.0 11.5; 12.5 13.7; 15.0 15.5; 17.5 16.2; 18.8 16.0", "at_the_highest_stress_r2SCAN": {"space_group": "Cmmm (65)", "stresses_xx_yy_zz_yz_xz_xy_GPa_tension_positive": [0.03, 0.03, 17.6, 0.0, 0.0, 0.0], "bonds_in_the_cell_with_their_lengths_unstrained_and_here_ang": ["2 Ti–Ti: 2.81 to 3.09", "2 Al–Al: 2.81 to 3.09", "4 Ti–Al: 2.84 to 2.95", "4 Ti–Al: 2.84 to 2.71"], "structure": {"cell_ang": [[-2.029, 0.0, 2.335], [2.029, 0.0, 2.335], [0.0, 3.606, 0.0]], "atoms_ang": ["Ti 0.000 0.000 0.000", "Al 0.000 1.803 2.335"]}}, "notes_on_the_results": {"doubts": ["At the highest stress, r²SCAN has a state with moments of up to 0.34 μB that is 0.8 meV an atom lower. On the same structure its stress is about 16.2 GPa, against 17.6 without spin."]}, "run_times": ["r²SCAN relaxation of the crystal, in VASP (2 atoms): 382 s on 16 vCPUs (AMD EPYC).", "r²SCAN relaxations along the path, in VASP, 2 runs (2 atoms): 304 to 1,334 s each on 16 vCPUs (AMD EPYC).", "r²SCAN single point at the peak, and a trial of moments, in VASP (2 atoms): 211 s on 16 vCPUs (Intel Xeon).", "r²SCAN phonons and stiffness of the unstrained crystal, in VASP (32 atoms): 2,165 s on 32 vCPUs (AMD EPYC).", "r²SCAN phonons and stiffness of the strained crystal, in VASP, 3 runs (32 atoms): 2,783 to 4,214 s each on 32 vCPUs (AMD EPYC).", "PBEsol relaxation of the crystal, in VASP (2 atoms): 45 s on 16 vCPUs (AMD EPYC).", "PBEsol relaxations along the path, in VASP (2 atoms): 606 s on 16 vCPUs (AMD EPYC).", "RPBE relaxation of the crystal, in VASP (2 atoms): 51 s on 16 vCPUs (AMD EPYC).", "RPBE relaxations along the path, in VASP (2 atoms): 460 s on 16 vCPUs (AMD EPYC)."]}